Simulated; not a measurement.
{"series": "Ordered monolayers: R = dodecyl; bare W(110); 3.54 molecules per nm²", "what_changes": "the head", "about": "These values are gathered from the members' own records, and the series may have further members that aren't given here. A pair of members is compared in the methods that have both. The methods disagree on it if two put it in opposite orders, each by more than any stated margin, and it's otherwise too close to tell if one is within that margin. Signs are counted likewise. A percentage is null where the mean size is within the margin. Agreement between methods doesn't show that they're right.", "quantities": [{"quantity": "the energy of the equation, per molecule, in eV", "methods_and_checks": ["Plane-wave PAW DFT in VASP 6.6.1, at 0 K with no vibrations. rev-vdW-DF2 relaxed the structures, and r²SCAN+rVV10, optB88-vdW and BEEF-vdW are single points on those. These calculations missed our marks against measured monolayers, as their changes of work function are off by 69 to 87%, mostly too negative, and their energies are unchecked. A second, harder search of 55 random layers found a packing over 0.1 eV lower for 3 of them, by up to 0.3 eV (16%). It moved their changes of work function, which depend strongly on the packing, by about 0.14 eV (12%) on average, and by up to 1.6 eV."], "members": [{"member": "R–COOH → RCOO* + ½ H₂", "note": "A carboxylate has bent over, and binds through its carbon too, with two single C–O bonds. Its dipole is unlike the upright form's. Another packing fell 0.83 eV a molecule lower in rev-vdW-DF2, as its O–C bond parted, so this layer may not last.", "rev-vdW-DF2": -3.24, "r²SCAN+rVV10": -3.38, "optB88-vdW": -3.63, "BEEF-vdW": -2.48}, {"member": "R–C≡CH → RCC* + ½ H₂", "rev-vdW-DF2": -4.8, "r²SCAN+rVV10": -5.17, "optB88-vdW": -4.97, "BEEF-vdW": -4.18}, {"member": "R–NH₂ → RNH₂*", "rev-vdW-DF2": -2.17, "r²SCAN+rVV10": -2.27, "optB88-vdW": -2.55, "BEEF-vdW": -1.57}, {"member": "R–OH → RO* + ½ H₂", "rev-vdW-DF2": -2.54, "r²SCAN+rVV10": -2.64, "optB88-vdW": -2.94, "BEEF-vdW": -2.01}, {"member": "R–PO(OH)₂ → RPO₃* + H₂", "rev-vdW-DF2": -4.25, "r²SCAN+rVV10": -4.43, "optB88-vdW": -4.76, "BEEF-vdW": -3.77}, {"member": "R–PO(OH)₂ → RPO₃H* + ½ H₂", "rev-vdW-DF2": -3.59, "r²SCAN+rVV10": -3.78, "optB88-vdW": -4.09, "BEEF-vdW": -3.06}, {"member": "R–SH → RS* + ½ H₂", "rev-vdW-DF2": -3.36, "r²SCAN+rVV10": -3.51, "optB88-vdW": -3.65, "BEEF-vdW": -2.96}, {"member": "R–SO₃H → RSO₃* + ½ H₂", "rev-vdW-DF2": -3.29, "r²SCAN+rVV10": -3.51, "optB88-vdW": -3.76, "BEEF-vdW": -2.79}], "agreement": {"margin": 0.1, "all methods": {"on_each_member's_sign": {"agree": 8, "disagree": 0}, "on_each_pair's_order": {"agree": 24, "disagree": 1, "too_close_to_tell": 3}}, "r²SCAN+rVV10 against rev-vdW-DF2": {"on_each_member's_sign": {"agree": 8, "disagree": 0}, "on_each_pair's_order": {"agree": 26, "disagree": 0, "too_close_to_tell": 2}, "mean_difference": -0.181, "mean_absolute_difference_as_percent_of_the_mean_size": 5.3, "mean_absolute_difference_in_changes_between_members_as_percent_of_their_mean_size": 9.5}, "optB88-vdW against rev-vdW-DF2": {"on_each_member's_sign": {"agree": 8, "disagree": 0}, "on_each_pair's_order": {"agree": 25, "disagree": 0, "too_close_to_tell": 3}, "mean_difference": -0.389, "mean_absolute_difference_as_percent_of_the_mean_size": 11.4, "mean_absolute_difference_in_changes_between_members_as_percent_of_their_mean_size": 13.2}, "BEEF-vdW against rev-vdW-DF2": {"on_each_member's_sign": {"agree": 8, "disagree": 0}, "on_each_pair's_order": {"agree": 25, "disagree": 0, "too_close_to_tell": 3}, "mean_difference": 0.552, "mean_absolute_difference_as_percent_of_the_mean_size": 16.2, "mean_absolute_difference_in_changes_between_members_as_percent_of_their_mean_size": 12.5}}}, {"quantity": "the change of work function, in eV", "methods_and_checks": ["Plane-wave PAW DFT in VASP 6.6.1, at 0 K with no vibrations. rev-vdW-DF2 relaxed the structures, and r²SCAN+rVV10, optB88-vdW and BEEF-vdW are single points on those. These calculations missed our marks against measured monolayers, as their changes of work function are off by 69 to 87%, mostly too negative, and their energies are unchecked. A second, harder search of 55 random layers found a packing over 0.1 eV lower for 3 of them, by up to 0.3 eV (16%). It moved their changes of work function, which depend strongly on the packing, by about 0.14 eV (12%) on average, and by up to 1.6 eV."], "members": [{"member": "R–COOH → RCOO* + ½ H₂", "note": "A carboxylate has bent over, and binds through its carbon too, with two single C–O bonds. Its dipole is unlike the upright form's. Another packing fell 0.83 eV a molecule lower in rev-vdW-DF2, as its O–C bond parted, so this layer may not last.", "rev-vdW-DF2": -1.08, "r²SCAN+rVV10": -1.19, "optB88-vdW": -1.0, "BEEF-vdW": -0.96}, {"member": "R–C≡CH → RCC* + ½ H₂", "rev-vdW-DF2": -1.04, "r²SCAN+rVV10": -1.16, "optB88-vdW": -0.98, "BEEF-vdW": -0.95}, {"member": "R–NH₂ → RNH₂*", "rev-vdW-DF2": -2.61, "r²SCAN+rVV10": -2.74, "optB88-vdW": -2.6, "BEEF-vdW": -2.57}, {"member": "R–OH → RO* + ½ H₂", "rev-vdW-DF2": -2.12, "r²SCAN+rVV10": -2.23, "optB88-vdW": -2.09, "BEEF-vdW": -2.07}, {"member": "R–PO(OH)₂ → RPO₃* + H₂", "rev-vdW-DF2": -1.64, "r²SCAN+rVV10": -1.7, "optB88-vdW": -1.57, "BEEF-vdW": -1.49}, {"member": "R–PO(OH)₂ → RPO₃H* + ½ H₂", "rev-vdW-DF2": -2.14, "r²SCAN+rVV10": -2.28, "optB88-vdW": -2.1, "BEEF-vdW": -2.06}, {"member": "R–SH → RS* + ½ H₂", "rev-vdW-DF2": -1.76, "r²SCAN+rVV10": -1.88, "optB88-vdW": -1.73, "BEEF-vdW": -1.67}, {"member": "R–SO₃H → RSO₃* + ½ H₂", "rev-vdW-DF2": -3.1, "r²SCAN+rVV10": -3.26, "optB88-vdW": -3.07, "BEEF-vdW": -2.98}], "agreement": {"margin": 0.3, "all methods": {"on_each_member's_sign": {"agree": 8, "disagree": 0}, "on_each_pair's_order": {"agree": 25, "disagree": 0, "too_close_to_tell": 3}}, "r²SCAN+rVV10 against rev-vdW-DF2": {"on_each_member's_sign": {"agree": 8, "disagree": 0}, "on_each_pair's_order": {"agree": 25, "disagree": 0, "too_close_to_tell": 3}, "mean_difference": -0.119, "mean_absolute_difference_as_percent_of_the_mean_size": 6.1, "mean_absolute_difference_in_changes_between_members_as_percent_of_their_mean_size": 3.8}, "optB88-vdW against rev-vdW-DF2": {"on_each_member's_sign": {"agree": 8, "disagree": 0}, "on_each_pair's_order": {"agree": 25, "disagree": 0, "too_close_to_tell": 3}, "mean_difference": 0.0438, "mean_absolute_difference_as_percent_of_the_mean_size": 2.3, "mean_absolute_difference_in_changes_between_members_as_percent_of_their_mean_size": 3.3}, "BEEF-vdW against rev-vdW-DF2": {"on_each_member's_sign": {"agree": 8, "disagree": 0}, "on_each_pair's_order": {"agree": 25, "disagree": 0, "too_close_to_tell": 3}, "mean_difference": 0.0925, "mean_absolute_difference_as_percent_of_the_mean_size": 4.8, "mean_absolute_difference_in_changes_between_members_as_percent_of_their_mean_size": 5.2}}}]}